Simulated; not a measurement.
{"title": "Diffusion of Re through NbC, as an interstitial", "series": ["Guests in NbC, between the sites", "Re in conducting carbides, between the sites"], "method": "Plane-wave PAW DFT in our DFT code, in a neutral periodic cell of the ideal crystal, of fixed size, at 0 K, with no zero-point energy or spin–orbit coupling. The learned potential PET-OMat-S 1.0 proposed starting structures, and gives none of the values. r²SCAN relaxed them with quicker settings: a 2×2×2 k-mesh, a smearing of 0.2 eV, coarser grids, larger cores for a host's late metals, and plane waves that fade out around 390 eV. r²SCAN's energies are single points at those structures, on a 5×5×5 mesh (interpolated from a coarser one) with that cutoff at 450 eV and a search for lower electronic and magnetic states, and are extrapolated from a smearing of 0.1 eV to none. PBEsol, RPBE and optB86b-vdW gave single points on the coarse mesh, with spin only where r²SCAN has moments and with those structures stretched to each one's own lattice, and take r²SCAN's correction for the mesh.", "search": "The potential found 7 forms and tried 42 paths between them. r²SCAN then made 12 relaxations, screened the saddles that could matter by single points, and made 2 climbing-image elastic bands, from bent starts. No saddle's vibrations were calculated. The search lets the guest push out a host atom that stays near, but adds no other defect to the ideal crystal. This is diffusion through the perfect lattice, while in a real film grain boundaries are often much faster.", "definitions": "The migration barrier is the highest saddle of the lowest path found on which the guest can travel without end, over the defect's lowest form. The highest saddle over the guest's own element is the solution energy plus the barrier. The guest comes from hexagonal close-packed Re. The host's formation energy takes its carbon from diamond. A relaxation volume is by how much the defect would swell a free crystal, and directions are on the conventional cell's three axes.", "known_errors": "Interstitials' barriers in compounds haven't been checked against measurements. In tests, a final mesh 1.6 times as dense moved 9 barriers by 0.01 eV on average (0.4% of their size, and 0.03 eV at most), and 21 vacancies' formation energies by 0.03 eV on average (1.4% of their size, and 0.13 eV at most). Cells of twice the size moved 14 barriers by 0.09 eV on average (3.0% of their size, and 0.39 eV at most), and 12 vacancies' formation energies by 0.07 eV on average (2.3% of their size, and 0.29 eV at most). VASP in our DFT code's place moved 7 barriers by 0.01 eV on average (0.3% of their size, and 0.02 eV at most), and 4 vacancies' formation energies by 0.01 eV on average (0.3% of their size, and 0.02 eV at most). The search can miss a lower path or form. Of 53 routes that a test searched again, twice as hard and with other potentials, 4 ended with a saddle or a resting form over 0.1 eV lower, and 2 with one that much higher, by up to 23% of the barrier. ", "host": {"name": "NbC", "structure": "rock salt", "space_group": "Fm-3m (225)", "r²SCAN lattice constants, Å": [4.482, 4.482, 4.482], "r²SCAN bulk modulus, GPa": 311, "supercell": "128 sites, at least 12.68 Å from their images", "formation energy, eV per atom": {"r²SCAN": -0.69, "PBEsol": -0.63, "RPBE": -0.61, "optB86b-vdW": -0.65}, "r²SCAN mean Bader charges, e": {"Nb": 1.85, "C": -1.85}, "r²SCAN chemical potentials, in eV from the pure elements'": {"Nb-rich (where C vacancies cost nothing)": {"Nb": -1.32, "C": -0.06}, "C-rich": {"Nb": -1.38, "C": 0.0}}}, "values": {"migration barrier, eV": {"r²SCAN": 0.81, "PBEsol": 0.7, "RPBE": 0.79, "optB86b-vdW": 0.75}, "solution energy, eV": {"r²SCAN": 9.13, "PBEsol": 9.48, "RPBE": 8.92, "optB86b-vdW": 9.26}, "highest saddle over the guest's own element, eV": {"r²SCAN": 9.93, "PBEsol": 10.18, "RPBE": 9.71, "optB86b-vdW": 10.02}, "directions": "That barrier is for travel in all three dimensions.", "agreement": "r²SCAN, PBEsol, RPBE and optB86b-vdW put the migration barrier from 0.70 to 0.81 eV, a spread of 14% of r²SCAN's value."}, "rates": {"about": "Each is log₁₀ of a rate in s⁻¹, as ν exp(−E/kT) with that functional's energy. ν is 2.6 THz, the frequency in a sine-shaped well of the limiting hop's r²SCAN height, length and mass. That leaves out the entropy and the number of equivalent hops, which can add two or more decades, and an error of 0.1 eV is 0.75 decades at 400 °C.", "one interstitial's passages over the highest saddle": {"100 °C": {"r²SCAN": 1.5, "PBEsol": 3.0, "RPBE": 1.7, "optB86b-vdW": 2.3}, "400 °C": {"r²SCAN": 6.4, "PBEsol": 7.2, "RPBE": 6.5, "optB86b-vdW": 6.8}, "800 °C": {"r²SCAN": 8.6, "PBEsol": 9.1, "RPBE": 8.7, "optB86b-vdW": 8.9}}}, "the lowest form, in r²SCAN": {"form": "The guest lies off the sites, 1.31 Å from the nearest. Empty or shared site: Nb (1.3 Å from the guest). An atom of Nb (2.2 Å from the guest) lies off the sites, 2.03 Å from an atom of C.", "guest's nearest atoms' distances, Å": {"C": [1.96, 1.96, 1.96, 2.54], "Nb": [2.25]}, "guest's Bader charge, e": 0.5, "guest's Bader volume, Å³": 13.0, "guest's moment, μB": 0.0, "relaxation volume, Å³": 26.1, "atoms around the guest (x y z from it, Å)": "C -1.68 0.72 0.71; C 0.72 -1.68 0.71; C 0.72 0.72 -1.68; Nb 1.30 1.30 1.30; C -1.47 -1.47 -1.47; Nb -1.70 -1.70 0.89; Nb -1.70 0.89 -1.70; Nb 0.89 -1.70 -1.70; C 0.79 0.79 3.20; C 0.79 3.20 0.79; C 3.20 0.79 0.79; Nb -1.49 0.75 3.00; Nb 0.75 -1.49 3.00; Nb -1.49 3.00 0.75; Nb 0.75 3.00 -1.49; Nb 3.00 -1.49 0.75; Nb 3.00 0.75 -1.49"}, "the highest saddle, in r²SCAN": {"on a hop in which": "the guest moves 1.51 Å and an atom of Nb moves 1.09 Å", "guest's nearest atoms' distances, Å": {"C": [1.94, 1.94, 2.17, 2.45], "Nb": [2.18, 2.49]}, "guest's Bader charge, e": 0.5, "guest's Bader volume, Å³": 12.9, "guest's moment, μB": 0.0, "relaxation volume, Å³": 24.8, "atoms around the guest (x y z from it, Å)": "C -0.14 0.80 1.76; C -0.15 -1.76 -0.80; C 1.87 0.77 -0.78; Nb -0.22 1.53 -1.54; C -2.19 0.78 -0.77; Nb -0.19 -1.75 1.75; Nb 2.11 0.78 1.57; Nb 2.12 -1.57 -0.78; Nb -2.37 -1.53 -0.75; Nb -2.37 0.76 1.52; C 2.09 -1.52 1.52; C -2.39 -1.52 1.52; Nb -0.14 3.04 1.49; Nb -0.14 -1.50 -3.05; C -0.14 3.33 -0.70; C -0.14 0.70 -3.34"}, "path": {"about": "Energies here are r²SCAN's with the quicker settings, over form A, which is the lowest with the final ones. These hops can be repeated without end, and each round advances the guest by 1.58 Å along [1 -1 0] on average.", "forms": {"A": {"energy, eV": 0.0, "form": "The guest lies off the sites, 1.31 Å from the nearest. Empty or shared site: Nb (1.3 Å from the guest). An atom of Nb (2.2 Å from the guest) lies off the sites, 2.03 Å from an atom of C."}}, "hops": [{"from": "A", "to": "A", "in which": "the guest moves 1.51 Å and an atom of Nb moves 1.09 Å", "top, eV": 0.7}, {"from": "A", "to": "A", "in which": "the guest moves 1.04 Å", "top, eV": 0.29}]}, "notes_on_the_results": {"doubts": ["In PBEsol and RPBE, unlike r²SCAN, this ideal crystal would gain by forming vacancies or its elements at any chemical potentials, so they have no values at the limits. In PBEsol that may come only from a slight distortion of the perfect supercell."]}, "run_times": ["r²SCAN relaxation of the perfect supercell, in our DFT code (128 atoms): 99 s on 16 vCPUs (AMD EPYC).", "r²SCAN single points at the full cutoff, on the fine mesh with a search for lower electronic states, and on the coarse mesh, in our DFT code (128 atoms): 531 s on 16 vCPUs (AMD EPYC).", "single points in PBEsol, RPBE, optB86b-vdW, in our DFT code (128 atoms): 107 s on 8 vCPUs (AMD EPYC).", "relaxations of a reference crystal or molecule in each functional, in our DFT code, 8 runs (1 to 8 atoms): 4 to 14 s each on 8 vCPUs (AMD EPYC).", "a search for forms and paths with the learned potential PET-OMat-S 1.0, which only proposes structures (129 atoms): 884 s on 8 vCPUs (AMD EPYC).", "a stretch of the search for the lowest path, which is many r²SCAN relaxations and elastic bands, in our DFT code (129 atoms): 95 s on one H100.", "r²SCAN single points at the full cutoff, on the fine mesh with a search for lower electronic states, and on the coarse mesh, in our DFT code, 2 runs (129 atoms): 43 to 52 s each on one H100.", "single points in PBEsol, RPBE, optB86b-vdW, in our DFT code (129 atoms): 14 s on one H100."]}